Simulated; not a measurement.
{"formula": "Ba3Pd7Ga2", "space_group": "R-3m", "property": "plasma frequency and Fermi velocity", "method": {"name": "r²SCAN", "program": "The DFT code and BoltzTraP2 26.3.1", "known_error": "In our tests on 28 metals, its plasma frequencies missed the measured ones by 13% in the median and were mostly too high, most of all in the magnets Fe and FeSn, at 1.7 and 2.6 times the measured."}, "notes": ["BoltzTraP2 interpolated the bands from 663 irreducible k-points. The sums over the Fermi surface are at 300 K, without spin–orbit coupling. The plasma frequency is Drude's, unscreened. All electrons are taken to have one mean free path λ, which isn't calculated. Correlations that make electrons heavier are left out."], "values": {"plasma_frequency_eV": 2.94, "rms_fermi_velocity_1e5_m_per_s": 4.57, "resistivity_times_mean_free_path_1e-16_ohm_m2": 27.3, "lowest_plasma_frequency_eV": 2.43, "highest_plasma_frequency_eV": 3.75, "resistivity_times_mean_free_path_along_best_axis_1e-16_ohm_m2": 17.9, "resistivity_times_mean_free_path_along_worst_axis_1e-16_ohm_m2": 37.0}, "structure": {"cell": {"a": 5.773, "c": 25.763}, "sites": [["Ba", "3a", 0, 0, 0], ["Ba", "6c", 0, 0, 0.1408], ["Pd", "3b", 0, 0, 0.5], ["Pd", "18h", 0.1638, 0.8362, 0.4079], ["Ga", "6c", 0, 0, 0.3312]], "relaxed_in": "r²SCAN", "starting_structure": "a guess, made by putting other elements into a structure that a learned potential had relaxed, and scaling its cell"}, "ground_state": {"method": "r²SCAN", "program": "dft", "energy_above_hull_meV_per_atom": 16, "magnetic_order": "none"}, "notes_on_the_results": {"notes": ["The plasma frequency is 2.43 eV in the ab plane and 3.75 along c, with a root mean square of 2.94. On their own k-mesh, these sums have 0.33 states per eV and atom at the Fermi level.", "The resistivity times λ is 37.0 × 10⁻¹⁶ Ω m² in the ab plane and 17.9 along c, with a harmonic mean of 27.3."]}, "run_times": {"this_property": ["r²SCAN single point with band energies (12 atoms, 196 k-points, bands at 40 k-points): 27 s on 4 vCPUs (Intel Xeon).", "r²SCAN single point with band energies, 6 runs (12 atoms, 196 k-points): from 12 s (bands at 98 k-points) to 78 s (bands at 663 k-points) on 16 vCPUs (Intel Xeon), summing to 3.9 min.", "BoltzTraP2, band interpolation and Boltzmann transport, 4 runs (12 atoms, 6 bands): from 3 s (40 irreducible k-points) to 9 s (663 irreducible k-points) on 4 vCPUs (AMD EPYC), summing to 20 s.", "Together these used 66 vCPU-minutes."]}}